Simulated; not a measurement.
{"material": "C2/c Y₂GeO₅(20-1) on R-3m YOF(0001)", "family": "junctions of semiconductors and insulators", "design": {"substrate": "YOF", "film": "Y2GeO5", "fit": 1}, "method": "One abrupt interface between two stoichiometric slabs in vacuum, at 0 K, with the film strained to the substrate. Indices are on the axes of each space group's standard setting. Each crystal was relaxed beforehand in r²SCAN+rVV10 in VASP. The learned potential PET-MAD ranked its faces and endings, and with D3 chose the arrangement, and but for magnetic metals and some other magnets set the film's thinning and inner displacements and each slab's far face, which DFT holds as they are. r²SCAN+rVV10 in our DFT code (PAW, 480 eV, dipole correction) relaxed up to 6 Å on each side of the interface, and the same atoms of each slab alone, for up to three pairs of endings. The values are those of the pair with the highest work of separation less the cost of its two cuts, which is the potential's less what the bare slabs gain in DFT. Band edges are those of the unstrained bulk crystals in HSE06, plus any spin–orbit shift from r²SCAN in VASP, lined up by the atoms' potentials in each slab's middle, and followed to the interface along any field there.", "check_against_measurements": {"summary": "The valence offsets were compared with published measurements on 103 pairs, whatever face was measured, and the conduction offsets on 40, many of them derived from measured gaps. They were 0.91 and 0.93 eV off (root mean square). Half of the valence offsets were within 0.38 eV, but 19 missed by over 1 eV, and the worst by 3.9 eV. Sorted afterwards, those with a face that is said to be made neutral by a partly filled plane, or with a warning of a field, did no better than predicting no change, and those with a gap of over 6 eV were about 1.2 eV off. The work and the dipole are unchecked. About a fifth of the library was added after this comparison: most of its magnets, ordered alloys and semimetals, every crystal of over 24 atoms, and those with Pr, Nd or a noble gas.", "properties": {"valence offset": {"bar": "missed, with a mean error in a change of 0.92 eV, against a bar of 0.35 and 1.76 for predicting no change", "least_change_taken_as_resolved": "0.95 eV"}, "conduction offset": {"bar": "missed, with a mean error in a change of 0.70 eV, against a bar of 0.35 and 1.42 for predicting no change", "least_change_taken_as_resolved": "0.95 eV"}}}, "known_limit": "Our DFT code often warns that a k-mesh, which is shifted off Γ, lacks the crystal's symmetry. For 107 bulk crystals with that warning, the HSE06 gaps were within 0.1 eV of VASP's. Its effect on the slabs is untested.", "warnings": ["Only those faces of Y₂GeO₅ that have small cells were tried, so it may have one of lower energy.", "Nothing tests how far the two crystals would react in time, or whether this interface could be grown. Other faces, endings or oxygen contents can give very different values."], "caution": "Some of these results are doubtful; see the notes after them.", "substrate": {"formula": "YOF", "space_group": "R-3m", "lattice_lengths_A": [3.786, 3.786, 18.832], "face": "(0001)", "cells_in_the_ending": 1, "outer_planes_before_relaxing": "F, Y at 1.0 Å, O at 1.6 Å", "on_the_relaxed_bare_face": "each element's outermost atom lies at a depth of 0.0 Å for F, 1.1 Å for Y and 1.6 Å for O", "hse06_gap_eV": 6.66, "r2scan_rvv10_gap_without_spin_orbit_coupling_eV": 5.47, "spin_orbit_coupling_included": true, "bare_ionisation_energy_eV": 7.53, "bare_electron_affinity_eV": 0.87}, "film": {"formula": "Y2GeO5", "space_group": "C2/c", "lattice_lengths_A": [14.874, 6.804, 10.409], "face": "(20-1)", "cells_in_the_ending": 1, "outer_planes_before_relaxing": "O, YO at 1.2 Å, YGeO at 1.5 Å, O₂ at 1.8 Å", "on_the_relaxed_bare_face": "each element's outermost atom lies at a depth of 0.0 Å for O, 1.0 Å for Y and 1.1 Å for Ge", "note": "The lattice lengths are the unstrained crystal's, and the bare levels the strained film's.", "hse06_gap_eV": 5.86, "r2scan_rvv10_gap_without_spin_orbit_coupling_eV": 4.73, "spin_orbit_coupling_included": true, "bare_ionisation_energy_eV": 7.46, "bare_electron_affinity_eV": 1.6}, "fit": "1 cell of Y₂GeO₅(20-1) on 5 of YOF(0001), with [010] along [10-10], in 62.1 Å² and 170 atoms; the film is strained by +4.7% and −3.6% in the plane and +0.1% along its normal", "values": {"valence_offset_eV": 0.1, "conduction_offset_eV": -0.69, "work_of_separation_J_per_m2": 1.08, "shortest_distance_across_A": 2.23, "interface_dipole_eV": 0.03, "alignment": "between types I and II, as the two valence edges are nearly level"}, "standard_errors": {}, "definitions": {"valence_offset_eV": "The film's valence edge less the substrate's.", "conduction_offset_eV": "The film's conduction edge less the substrate's.", "work_of_separation_J_per_m2": "The energy to part the interface into two relaxed slabs, with the film still strained.", "shortest_distance_across_A": "The shortest distance between an atom of the substrate and one of the film.", "interface_dipole_eV": "How far joining raises the film's levels against the substrate's, from where a common vacuum level puts them."}, "search": ["the learned potential PET-MAD, with D3's dispersion, relaxed 32 placings, and has a work of separation of 1.15 J/m² for this one", "YOF ends, before relaxing and in one cell of its face, in F, Y at 1.0 Å, O at 1.6 Å", "Y₂GeO₅ ends, before relaxing and in one cell of its face, in O, YO at 1.2 Å, YGeO at 1.5 Å, O₂ at 1.8 Å"], "other_endings": [], "bonding": "shortest distance across 2.23 Å (Y–F, the film's atom first); contacts within 1.17 times their covalent radii and 0.7 Å of both atoms' shortest: Y–F 6.4 per nm² at 2.23–2.54 Å, O–Y 6.4 per nm² at 2.32–2.97 Å", "structure": {"cell_A": [[0.0, 6.558, 0.0], [-9.465, -3.279, 0.0], [0.0, 0.0, 50.4]], "symbols": "F Y O O Y F F Y O O Y F F Y O O Y F F Y O O Y F F Y O O Y F F Y O O Y F F Y O O Y F F Y O O Y F F Y O O Y F F Y O O Y F F Y O O Y F F Y O O Y F F Y O O Y F F Y O O Y F F Y O O Y F O O Y O Y Ge O O O O Ge Y O Y O O O O Y O Y Ge O O O O Ge Y O Y O O O O Y O Y Ge O O O O Ge Y O Y O O O O Y O Y Ge O O O O Ge Y O Y O O O O Y O Y Ge O O O O Ge Y O Y O O", "substrate_atoms": 90, "positions_from_the_learned_potential_A": [[-5.68, 1.1, 7.13], [-7.57, 2.19, 8.19], [-7.57, 0.0, 8.76], [-7.57, 2.19, 10.45], [-0.0, 0.0, 11.01], [-5.68, 1.09, 12.07], [-5.68, 3.28, 13.42], [-5.68, 1.09, 14.47], [-7.57, 2.19, 15.03], [-5.68, 1.09, 16.74], [-7.57, 2.19, 17.3], [-7.57, 0.0, 18.35], [-7.56, 2.21, 19.75], [-9.46, -3.24, 20.76], [-5.64, 1.07, 21.31], [-5.8, 3.2, 23.14], [-5.61, 1.03, 23.57], [-8.69, 2.35, 25.37], [-1.89, 1.1, 7.13], [-3.79, 2.19, 8.19], [-3.78, 0.0, 8.76], [-3.79, 2.19, 10.45], [-5.68, 3.28, 11.01], [-1.89, 1.09, 12.07], [-1.89, 3.28, 13.42], [-1.89, 1.09, 14.47], [-3.79, 2.19, 15.03], [-1.89, 1.09, 16.74], [-3.79, 2.19, 17.3], [-3.79, 0.0, 18.35], [-3.79, 2.2, 19.74], [-5.71, 3.28, 20.8], [-1.88, 1.08, 21.32], [-1.94, 3.23, 23.02], [-1.82, 1.12, 23.72], [-3.83, 2.14, 24.8], [-3.78, 4.38, 7.13], [-5.68, -1.09, 8.19], [-5.68, 3.28, 8.76], [-5.68, -1.09, 10.45], [-7.57, 0.0, 11.01], [-3.79, 4.37, 12.07], [-3.79, -0.0, 13.42], [-3.79, 4.37, 14.47], [-5.68, -1.09, 15.03], [-3.79, 4.37, 16.74], [-5.68, -1.09, 17.3], [-5.68, 3.28, 18.35], [-5.67, -1.11, 19.72], [-7.54, 0.01, 20.74], [-3.85, 4.36, 21.4], [-3.69, -0.01, 23.09], [-3.83, 4.36, 23.63], [-5.65, -1.13, 24.49], [-7.57, -2.18, 7.13], [-9.46, -1.09, 8.19], [-9.46, 3.28, 8.76], [-9.46, -1.09, 10.45], [-1.89, 3.28, 11.01], [-7.57, -2.19, 12.07], [-7.57, -0.0, 13.42], [-7.57, -2.19, 14.47], [-9.47, -1.09, 15.03], [-7.57, -2.19, 16.74], [-9.47, -1.09, 17.3], [-9.47, -3.28, 18.35], [-9.45, -1.09, 19.72], [-1.93, 3.25, 20.76], [-7.56, -2.13, 21.37], [-7.56, 0.09, 23.04], [-7.6, -2.09, 23.67], [-9.44, -0.9, 24.62], [-9.46, 1.1, 7.13], [-1.89, 5.46, 8.19], [-1.89, 3.28, 8.76], [-1.89, 5.47, 10.45], [-3.79, 0.0, 11.01], [-9.47, 1.09, 12.07], [-0.0, 6.56, 13.42], [-9.47, 1.09, 14.47], [-1.89, 5.46, 15.03], [-0.0, 4.37, 16.74], [-1.89, 5.46, 17.3], [-1.89, 3.28, 18.35], [-1.92, 5.44, 19.74], [-3.75, -0.01, 20.78], [-0.02, 4.37, 21.27], [-9.42, -3.24, 23.03], [-0.02, 4.36, 23.44], [-1.79, 5.28, 24.53], [-8.09, -2.5, 43.27], [-2.74, 0.19, 42.57], [-3.39, 2.25, 42.21], [-1.07, 2.3, 42.28], [-0.46, 0.23, 42.07], [-6.85, -2.07, 42.16], [-9.05, 1.43, 41.67], [-5.41, 3.41, 42.23], [-2.53, 3.96, 41.08], [-7.66, 3.86, 40.66], [-0.79, 3.57, 41.1], [-6.79, 1.66, 41.09], [-6.21, -0.49, 41.73], [-3.85, -0.83, 41.02], [-4.49, 1.33, 40.61], [-1.6, -0.28, 40.13], [-0.24, 2.91, 39.58], [-6.91, 1.09, 39.04], [-7.63, -1.16, 38.86], [-4.7, -0.85, 38.79], [-4.58, 1.35, 38.4], [-1.23, -0.12, 38.46], [-3.52, 3.28, 38.13], [-9.11, -2.75, 38.06], [-6.33, 3.8, 37.83], [-2.43, 0.95, 37.77], [-4.7, 4.43, 37.57], [-1.32, 2.9, 37.56], [-1.23, 5.09, 37.33], [-7.82, 2.1, 37.23], [-8.48, -0.13, 37.05], [-5.66, 1.51, 36.46], [-4.22, 4.82, 35.95], [-1.37, 3.14, 35.36], [-2.05, 5.38, 35.19], [-8.66, 1.83, 35.09], [-8.53, -0.35, 34.85], [-5.17, 1.13, 34.84], [-7.43, -2.31, 34.66], [-3.51, 0.58, 34.63], [-0.8, 0.42, 34.15], [-6.33, 0.04, 34.11], [-8.6, 3.16, 33.94], [-5.23, 4.64, 33.93], [-5.1, 2.46, 33.69], [-2.25, 2.19, 33.59], [-2.93, 4.43, 33.41], [-0.08, 2.75, 32.83], [-8.1, 2.78, 32.32], [-5.29, 4.42, 31.73], [-5.95, 2.18, 31.55], [-3.06, 2.48, 31.44], [-2.97, 4.67, 31.21], [-9.07, -0.14, 31.21], [-1.87, 0.06, 31.01], [-7.41, 0.44, 31.04], [-4.68, 0.5, 30.73], [-0.75, 4.3, 30.59], [-3.08, 1.12, 30.35], [-9.15, 2.96, 30.32], [-9.06, -1.41, 29.98], [-6.17, -1.18, 29.99], [-6.91, 3.16, 29.63], [-4.04, 4.72, 29.29], [-2.74, 1.32, 28.67], [-9.34, 3.17, 28.1], [-0.61, 2.02, 27.77], [-7.48, -1.89, 26.33], [-7.2, 2.7, 27.39], [-3.75, 4.16, 27.69], [-5.9, -0.11, 28.04], [-2.04, 3.67, 27.58], [-8.59, 0.49, 27.31], [-4.94, 2.97, 27.3], [-7.07, -0.24, 26.73], [-3.99, 0.97, 26.84], [-3.59, -1.16, 26.46], [-1.1, 5.44, 26.64], [-1.77, 0.93, 26.17], [-6.3, 1.07, 25.81]], "relaxed_positions_A": [[-5.68, 1.1, 7.13], [-7.57, 2.19, 8.19], [-7.57, 0.0, 8.76], [-7.57, 2.19, 10.45], [-0.0, 0.0, 11.01], [-5.68, 1.09, 12.07], [-5.68, 3.28, 13.42], [-5.68, 1.09, 14.47], [-7.57, 2.19, 15.03], [-5.68, 1.09, 16.74], [-7.57, 2.19, 17.3], [-7.57, 0.0, 18.35], [-7.56, 2.21, 19.72], [-9.46, -3.24, 20.75], [-5.63, 1.07, 21.28], [-5.8, 3.19, 23.11], [-5.61, 1.03, 23.55], [-8.7, 2.33, 25.34], [-1.89, 1.1, 7.13], [-3.79, 2.19, 8.19], [-3.78, 0.0, 8.76], [-3.79, 2.19, 10.45], [-5.68, 3.28, 11.01], [-1.89, 1.09, 12.07], [-1.89, 3.28, 13.42], [-1.89, 1.09, 14.47], [-3.79, 2.19, 15.03], [-1.89, 1.09, 16.74], [-3.79, 2.19, 17.3], [-3.79, 0.0, 18.35], [-3.79, 2.2, 19.71], [-5.71, 3.28, 20.79], [-1.87, 1.08, 21.29], [-1.94, 3.23, 22.99], [-1.82, 1.12, 23.71], [-3.83, 2.15, 24.76], [-3.78, 4.38, 7.13], [-5.68, -1.09, 8.19], [-5.68, 3.28, 8.76], [-5.68, -1.09, 10.45], [-7.57, 0.0, 11.01], [-3.79, 4.37, 12.07], [-3.79, 0.0, 13.42], [-3.79, 4.37, 14.47], [-5.68, -1.09, 15.03], [-3.79, 4.37, 16.74], [-5.68, -1.09, 17.3], [-5.68, 3.28, 18.35], [-5.67, -1.11, 19.7], [-7.54, 0.01, 20.72], [-3.84, 4.36, 21.39], [-3.68, 0.0, 23.07], [-3.82, 4.36, 23.62], [-5.64, -1.13, 24.42], [-7.57, -2.18, 7.13], [-9.46, -1.09, 8.19], [-9.46, 3.28, 8.76], [-9.46, -1.09, 10.45], [-1.89, 3.28, 11.01], [-7.57, -2.19, 12.07], [-7.57, 0.0, 13.42], [-7.57, -2.19, 14.47], [-9.47, -1.09, 15.03], [-7.57, -2.19, 16.74], [-9.47, -1.09, 17.3], [-9.47, -3.28, 18.35], [-9.45, -1.09, 19.7], [-1.93, 3.25, 20.75], [-7.56, -2.13, 21.34], [-7.56, 0.09, 23.01], [-7.6, -2.09, 23.66], [-9.44, -0.9, 24.6], [-9.46, 1.1, 7.13], [-1.89, 5.46, 8.19], [-1.89, 3.28, 8.76], [-1.89, 5.47, 10.45], [-3.79, 0.0, 11.01], [-9.47, 1.09, 12.07], [0.0, 6.56, 13.42], [-9.47, 1.09, 14.47], [-1.89, 5.46, 15.03], [0.0, 4.37, 16.74], [-1.89, 5.46, 17.3], [-1.89, 3.28, 18.35], [-1.93, 5.44, 19.71], [-3.74, -0.01, 20.77], [-0.02, 4.37, 21.25], [-9.42, -3.24, 23.01], [-0.01, 4.36, 23.43], [-1.79, 5.28, 24.5], [-8.08, -2.51, 43.23], [-2.73, 0.19, 42.52], [-3.39, 2.24, 42.17], [-1.06, 2.3, 42.24], [-0.46, 0.23, 42.03], [-6.85, -2.08, 42.12], [-9.04, 1.43, 41.63], [-5.4, 3.4, 42.18], [-2.53, 3.96, 41.04], [-7.65, 3.86, 40.61], [-0.79, 3.57, 41.06], [-6.79, 1.66, 41.04], [-6.2, -0.49, 41.68], [-3.84, -0.83, 40.98], [-4.48, 1.33, 40.57], [-1.59, -0.28, 40.09], [-0.24, 2.91, 39.54], [-6.91, 1.08, 39.0], [-7.63, -1.16, 38.82], [-4.7, -0.85, 38.75], [-4.58, 1.34, 38.35], [-1.23, -0.12, 38.41], [-3.51, 3.28, 38.09], [-9.1, -2.75, 38.02], [-6.32, 3.79, 37.79], [-2.42, 0.95, 37.73], [-4.69, 4.43, 37.53], [-1.32, 2.9, 37.52], [-1.22, 5.09, 37.29], [-7.81, 2.1, 37.19], [-8.47, -0.14, 37.0], [-5.66, 1.5, 36.42], [-4.21, 4.81, 35.9], [-1.36, 3.13, 35.32], [-2.05, 5.38, 35.14], [-8.66, 1.83, 35.04], [-8.52, -0.35, 34.81], [-5.16, 1.13, 34.8], [-7.43, -2.31, 34.62], [-3.5, 0.58, 34.59], [-0.79, 0.42, 34.1], [-6.33, 0.04, 34.07], [-8.6, 3.15, 33.89], [-5.23, 4.64, 33.88], [-5.1, 2.46, 33.65], [-2.24, 2.18, 33.55], [-2.93, 4.43, 33.37], [-0.08, 2.75, 32.79], [-8.1, 2.78, 32.28], [-5.28, 4.41, 31.69], [-5.94, 2.18, 31.51], [-3.06, 2.48, 31.4], [-2.97, 4.66, 31.17], [-9.06, -0.14, 31.17], [-1.86, 0.05, 30.97], [-7.41, 0.43, 31.0], [-4.68, 0.5, 30.68], [-0.75, 4.29, 30.54], [-3.08, 1.11, 30.32], [-9.15, 2.95, 30.29], [-9.06, -1.41, 29.94], [-6.17, -1.19, 29.96], [-6.91, 3.16, 29.58], [-4.04, 4.73, 29.24], [-2.74, 1.31, 28.63], [-9.35, 3.18, 28.06], [-0.63, 2.02, 27.76], [-7.46, -1.9, 26.26], [-7.21, 2.7, 27.36], [-3.77, 4.17, 27.63], [-5.9, -0.12, 28.01], [-2.06, 3.67, 27.51], [-8.59, 0.48, 27.29], [-4.96, 2.96, 27.25], [-7.07, -0.25, 26.71], [-4.0, 0.97, 26.81], [-3.61, -1.16, 26.4], [-1.12, 5.45, 26.61], [-1.78, 0.94, 26.12], [-6.31, 1.06, 25.77]], "largest_force_eV_per_A": 0.02}, "notes_on_the_results": {"warnings": ["The joined cell has rearranged, moving an atom of F in YOF by 1.3 Å and an atom of O in Y₂GeO₅ by 1.7 Å, and another search could end elsewhere."]}, "run_times": ["structure search with the learned potential PET-MAD and D3 (170 atoms): 581 s on 16 vCPUs (AMD EPYC).", "r²SCAN+rVV10 potentials and edges of a bulk crystal in our DFT code, 2 runs (6 to 32 atoms): 11 to 24 s each on 16 vCPUs (AMD EPYC, Intel Xeon).", "HSE06 band edges of a bulk crystal in our DFT code (6 atoms): 9 s on 16 vCPUs (AMD EPYC).", "HSE06 band edges of a bulk crystal in our DFT code (32 atoms): 8 s on 60 vCPUs (AMD EPYC).", "r²SCAN+rVV10 relaxation of a slab in our DFT code, 3 runs (80 to 170 atoms): 108 to 581 s each on 16 vCPUs (AMD EPYC, Intel Xeon).", "r²SCAN+rVV10 single point of a slab in our DFT code, 3 runs (80 to 170 atoms): 18 to 101 s each on 16 vCPUs (AMD EPYC)."]}